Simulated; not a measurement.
{"property": "segregation of a dopant, solute or vacancy to a planar fault", "host": "CdS", "host_structure": "wurtzite", "fault": "I2 stacking fault on (0 0 0 1)", "guest": "Sb on a site of S, at a charge of −1", "series": ["Guests on sites of S at the I2 stacking fault on (0 0 0 1) in wurtzite CdS"], "definition": "A segregation energy is that of the cell with the guest at a site, less that with it at the reference, 13.1 Å from the fault's middle. A negative one means that the fault binds the guest. The cell has a uniform background of opposite charge, and no free carriers. The record is for this charge alone, which needn't be the stable one. The fault is polar: in r²SCAN an electron's potential energy steps by −0.079 eV across it, as the height rises towards the cation face. So a negative guest lies 0.079 eV higher anywhere below the fault, until free carriers screen the step. Its energies are shifted to count from the crystal on the other side, with the repeated cell's own field taken out. Every method takes r²SCAN's step, so they agree more than they otherwise would.", "method": "r²SCAN, with plane waves and PAW, in a fixed periodic cell of 192 sites, in which the faults lie 27 Å apart and the guest 14.4 Å from its images. The learned potential PET-MAD, which knows no charge, relaxed 20 starts, with the guest or its neighbours pushed off each site. r²SCAN relaxed every atom, from each ideal site, shaken and without symmetry. The plane waves faded out smoothly about a cutoff of 390 eV, with Gaussian smearing of 0.01 eV, and energies are taken to zero width. The k-mesh was 2×2×1, shifted off Γ. The DFT code's search for lower electronic states ran on each final structure, and included magnetic ones. HSE06 and PBEsol repeated the main sites as single points on r²SCAN's structures, at 300 and 300 eV. The structures were scaled by 0.991 for PBEsol, which brings the pure host to that functional's own volume. There is no spin–orbit coupling, and no vibration or temperature. Neighbours are listed out to 3.10 Å, or to 1.22 times the nearest one's distance if that is more.", "known_errors": "No segregation energy has been checked against a measurement. Wider or longer cells moved ten guests' energies by 0.003 eV (3%) on average, and at most by 0.019. A search with about three times the starts, and harder shakes, changed one of 32 cases drawn at random by over 0.01 eV: an interstitial H, by 0.08. None of those guests had a lone pair.", "segregation_energy_on_the_site_nearest_the_fault's_middle_eV": {"r2SCAN": 0.003, "HSE06": 0.004, "PBEsol": 0.008}, "agreement": "Every method is within 0.01 of zero.", "lowest_site_near_the_fault": {"height_ang": 2.97, "segregation_energy_eV": {"r2SCAN": -0.012, "HSE06": -0.015, "PBEsol": -0.009}}, "sites": [{"height_ang": -0.42, "segregation_energy_eV": {"r2SCAN": 0.003, "HSE06": 0.004, "PBEsol": 0.008}, "r2SCAN": {"without_the_guest": {"stacking": "cubic", "neighbours_ang": "3 Cd at 2.545, 1 Cd at 2.550", "bader_charge_e": -0.94}, "neighbours_ang": "3 Cd at 2.680, 1 Cd at 2.687", "move_off_the_site_ang": 0.01, "bader_charge_e": -0.53, "gap_on_a_mesh_that_misses_the_band_edges_eV": 1.33}}, {"height_ang": 2.97, "segregation_energy_eV": {"r2SCAN": -0.012, "HSE06": -0.015, "PBEsol": -0.009}, "r2SCAN": {"without_the_guest": {"stacking": "cubic", "neighbours_ang": "4 Cd at 2.547", "bader_charge_e": -0.94}, "neighbours_ang": "4 Cd at 2.683", "move_off_the_site_ang": 0.01, "bader_charge_e": -0.54, "gap_on_a_mesh_that_misses_the_band_edges_eV": 1.35}}, {"height_ang": -3.8, "segregation_energy_eV": {"r2SCAN": 0.052}, "r2SCAN": {"without_the_guest": {"stacking": "hexagonal", "neighbours_ang": "3 Cd at 2.544, 1 Cd at 2.549", "bader_charge_e": -0.94}, "neighbours_ang": "3 Cd at 2.680, 1 Cd at 2.688", "move_off_the_site_ang": 0.01, "bader_charge_e": -0.53, "gap_on_a_mesh_that_misses_the_band_edges_eV": 1.28}}, {"height_ang": -10.57, "segregation_energy_eV": {"r2SCAN": 0.079}, "r2SCAN": {"without_the_guest": {"stacking": "hexagonal", "neighbours_ang": "4 Cd at 2.546", "bader_charge_e": -0.95}, "neighbours_ang": "3 Cd at 2.681, 1 Cd at 2.687", "move_off_the_site_ang": 0.01, "bader_charge_e": -0.55, "gap_on_a_mesh_that_misses_the_band_edges_eV": 1.25}}, {"height_ang": 13.12, "role": "the reference", "stands_at_eV": 0.0, "r2SCAN": {"without_the_guest": {"stacking": "hexagonal", "neighbours_ang": "4 Cd at 2.546", "bader_charge_e": -0.95}, "neighbours_ang": "3 Cd at 2.681, 1 Cd at 2.687", "move_off_the_site_ang": 0.01, "bader_charge_e": -0.55, "gap_on_a_mesh_that_misses_the_band_edges_eV": 1.27}}], "clean_fault_r2SCAN": {"energy_mJ_per_m2": 12.5, "expansion_along_the_normal_ang": 0.011, "volume_for_each_site_ang3": 25.41}, "perfect_crystal_r2SCAN": {"space_group": "P6_3mc (186)", "unstrained_cell_to_which_the_indices_refer": {"a_ang": 4.164, "b_ang": 4.164, "c_ang": 6.765, "alpha": 90.0, "beta": 90.0, "gamma": 120.0}, "bulk_modulus_at_fixed_shape_and_sites_GPa": 60, "unstrained_gap_eV": 1.64}, "structures_r2SCAN": {"about": "The atoms are those nearest the guest, in Å from it, with z along the fault's normal.", "cell_ang": [[12.492, -7.212, 0.0], [0.0, 14.424, 0.0], [-2.082, -1.202, 27.071]], "at_a_height_of_-0.42_ang": ["Sb 0.000 0.000 0.000", "Cd 2.191 1.265 0.883", "Cd -0.001 -2.530 0.883", "Cd -2.192 1.264 0.883", "Cd -0.001 0.000 -2.687", "S 2.127 -1.228 -3.477", "S 0.000 2.457 -3.478", "S -2.128 -1.228 -3.479", "S 4.259 0.016 0.005", "S 2.114 -3.697 0.005", "S -2.145 3.679 0.004", "S 2.144 3.681 0.005", "S -2.116 -3.698 0.004", "S -4.260 0.017 0.004", "S 2.143 1.237 3.471", "S -0.002 -2.476 3.471", "S -2.145 1.237 3.471"], "at_the_reference": ["Sb 0.000 0.000 0.000", "Cd -2.189 -1.265 0.891", "Cd 0.001 2.529 0.891", "Cd 2.190 -1.263 0.893", "Cd -0.001 0.000 -2.687", "Cd 0.001 0.000 4.105", "S -2.134 -1.233 3.473", "S 0.001 2.465 3.473", "S -2.149 -3.677 0.007", "S 2.149 -3.677 0.008", "S -4.259 -0.023 0.007", "S -2.110 3.700 0.008", "S 2.110 3.700 0.008", "S 2.136 -1.233 3.474", "S 4.260 -0.023 0.008", "S 2.123 -1.225 -3.489", "S -0.001 2.453 -3.488", "S -2.125 -1.226 -3.489"]}, "run_times": ["r²SCAN relaxation of the perfect crystal, in the DFT code (4 atoms): 13 s on 8 vCPUs (AMD EPYC).", "r²SCAN relaxation of a fault, with single points of it and of the perfect crystal, in the DFT code, 2 runs (16 to 28 atoms): 48 to 84 s each on 16 vCPUs (AMD EPYC).", "a search of a guest's sites and forms on the learned potential PET-MAD (192 atoms): 124 s on 16 vCPUs (AMD EPYC).", "r²SCAN runs of the wide cell without a guest, in the DFT code, 2 runs (192 atoms): 42 to 212 s each on 16 vCPUs (Intel Xeon).", "r²SCAN relaxation and single point of a guest at one site, in the DFT code, 5 runs (192 atoms): 338 to 1,344 s each on 16 vCPUs (AMD EPYC, Intel Xeon).", "HSE06 single points on r²SCAN's structures, in the DFT code (192 atoms): 3,055 s on 32 vCPUs (AMD EPYC 9755).", "PBEsol search for the perfect crystal's volume, in the DFT code (4 atoms): 5 s on 8 vCPUs (AMD EPYC).", "PBEsol single points on r²SCAN's structures, in the DFT code, 3 runs (192 atoms): 256 to 435 s each on 16 vCPUs (AMD EPYC, Intel Xeon, Intel Xeon 6975P-C)."]}